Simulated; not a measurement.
{"property": "segregation of a dopant, solute or vacancy to a planar fault", "host": "Ru", "host_structure": "hcp", "fault": "top of the slip by 1/3[1 -1 0 0] on (0 0 0 1)", "guest": "Sb on a site of Ru", "series": ["Guests on sites of Ru at the top of the slip by 1/3[1 -1 0 0] on (0 0 0 1) in hcp Ru"], "definition": "A segregation energy is that of the cell with the guest at a site, less that with it at the reference, 9.7 Å from the fault's middle. A negative one means that the fault binds the guest. The crystal has slipped by 0.56 of the vector, where its energy is highest, so a negative one lowers the barrier to slip.", "method": "r²SCAN, with plane waves and PAW, in a fixed periodic cell of 120 sites, in which the faults lie 21 Å apart and the guest 9.4 Å from its images. The learned potential PET-MAD, which knows no charge, relaxed 15 starts, with the guest or its neighbours pushed off each site. r²SCAN relaxed every atom, from each ideal site, keeping each start's symmetry, with each atomic plane's centre held sideways. The plane waves faded out smoothly about a cutoff of 450 eV, with Gaussian smearing of 0.2 eV, and energies are taken to zero width. It was relaxed on 4×4×1 k-points, and its energy is on 7×7×2. The DFT code's search for lower electronic states ran on each final structure, on the coarser mesh, and included magnetic ones. PBEsol and RPBE repeated the main sites as single points on r²SCAN's structures, at 360 and 360 eV. The structures were scaled by 0.996 for PBEsol and 1.011 for RPBE, which brings the pure host to that functional's own volume. There is no spin–orbit coupling, and no vibration or temperature. Neighbours are listed out to 3.22 Å, or to 1.22 times the nearest one's distance if that is more.", "known_errors": "These segregation energies haven't been checked against measurements. Wider or longer cells, or denser k-meshes, moved the energies of ten substitutional solutes in nonmagnetic elemental metals by 0.005 eV (5%) on average, and at most by 0.02. Larger cells weren't tried in compounds. A search with three times the starts and no symmetry changed one of 13 cases drawn at random, none of them an interstitial, by over 0.01 eV. That was Ni in TiN, by 0.06, which can leave its site in several directions. A metal's expansion is an estimate, corrected by the finer mesh's stress and a guessed stiffness, and can differ by 0.05 Å from its relaxed structure's.", "doubts": ["Some of these results are doubtful; see the notes after them."], "segregation_energy_on_the_site_nearest_the_fault's_middle_eV": {"r2SCAN": -0.807, "PBEsol": -0.805, "RPBE": -0.756}, "agreement": "The methods agree on the sign. They span 0.051, or 6% of their mean size.", "sites": [{"height_ang": -1.15, "segregation_energy_eV": {"r2SCAN": -0.807, "PBEsol": -0.805, "RPBE": -0.756}, "r2SCAN": {"without_the_guest": {"neighbours_ang": "3 Ru at 2.618, 2 Ru at 2.673, 6 Ru at 2.704, 1 Ru at 3.219", "bader_charge_e": -0.02}, "neighbours_ang": "2 Ru at 2.683, 2 Ru at 2.724, 1 Ru at 2.739, 2 Ru at 2.776, 2 Ru at 2.794, 2 Ru at 2.807, 1 Ru at 3.230", "move_off_the_site_ang": 0.07, "bader_charge_e": 0.34, "segregation_on_the_coarser_mesh_eV": -0.758}}, {"height_ang": -3.25, "segregation_energy_eV": {"r2SCAN": 0.014, "PBEsol": 0.025, "RPBE": 0.015}, "r2SCAN": {"without_the_guest": {"neighbours_ang": "3 Ru at 2.618, 3 Ru at 2.633, 6 Ru at 2.704", "bader_charge_e": 0.02}, "neighbours_ang": "2 Ru at 2.702, 3 Ru at 2.737, 2 Ru at 2.748, 2 Ru at 2.763, 1 Ru at 2.768, 2 Ru at 2.775", "move_off_the_site_ang": 0.1, "bader_charge_e": 0.43, "segregation_on_the_coarser_mesh_eV": 0.017}}, {"height_ang": -5.37, "segregation_energy_eV": {"r2SCAN": 0.064}, "r2SCAN": {"without_the_guest": {"neighbours_ang": "3 Ru at 2.633, 3 Ru at 2.654, 6 Ru at 2.704", "bader_charge_e": 0.0}, "neighbours_ang": "4 Ru at 2.711, 2 Ru at 2.719, 4 Ru at 2.760, 2 Ru at 2.764", "move_off_the_site_ang": 0.02, "bader_charge_e": 0.42, "segregation_on_the_coarser_mesh_eV": 0.088}}, {"height_ang": -7.52, "segregation_energy_eV": {"r2SCAN": -0.076}, "r2SCAN": {"without_the_guest": {"neighbours_ang": "3 Ru at 2.643, 3 Ru at 2.654, 6 Ru at 2.704", "bader_charge_e": -0.01}, "neighbours_ang": "5 Ru at 2.719, 1 Ru at 2.726, 6 Ru at 2.764", "move_off_the_site_ang": 0.0, "bader_charge_e": 0.4, "segregation_on_the_coarser_mesh_eV": -0.056}}, {"height_ang": 9.65, "role": "the reference", "stands_at_eV": 0.0, "r2SCAN": {"without_the_guest": {"neighbours_ang": "3 Ru at 2.636, 3 Ru at 2.643, 6 Ru at 2.704", "bader_charge_e": 0.0}, "neighbours_ang": "3 Ru at 2.713, 3 Ru at 2.717, 6 Ru at 2.758", "move_off_the_site_ang": 0.01, "bader_charge_e": 0.42}}], "change_in_the_fault's_energy_for_each_percent_of_those_sites_mJ_per_m2": {"about": "It's an estimate for dilute guests spread at random, with no segregation. One part sums the energies on the 6 atomic planes of Ru nearest the fault, and is uncertain by about 11.5, from the reference alone. The other is from the fault's own stress, as each per cent changes the lattice by +0.142%, taken as alike along all axes.", "r2SCAN": -35.6, "its_parts": {"from_the_sites": -36.9, "from_the_lattice": 1.3}}, "relaxation_volume_at_the_reference_from_the_cell's_pressure_r2SCAN_ang3": 5.8, "clean_fault_r2SCAN": {"energy_mJ_per_m2": 1026, "expansion_along_the_normal_ang": 0.11, "volume_for_each_site_ang3": 13.57}, "perfect_crystal_r2SCAN": {"space_group": "P6_3/mmc (194)", "unstrained_cell_to_which_the_indices_refer": {"a_ang": 2.704, "b_ang": 2.704, "c_ang": 4.263, "alpha": 90.0, "beta": 90.0, "gamma": 120.0}, "bulk_modulus_at_fixed_shape_and_sites_GPa": 338}, "structures_r2SCAN": {"about": "The atoms are those nearest the guest, in Å from it, with z along the fault's normal.", "cell_ang": [[8.113, -4.684, 0.0], [0.0, 9.368, 0.0], [0.0, 0.874, 21.427]], "at_a_height_of_-1.15_ang": ["Sb 0.000 0.000 0.000", "Ru -1.396 0.079 2.290", "Ru 1.396 0.079 2.290", "Ru -1.369 -0.810 -2.212", "Ru 1.369 -0.810 -2.212", "Ru 0.000 1.584 -2.234", "Ru 1.399 2.398 -0.031", "Ru -1.399 2.398 -0.031", "Ru -1.377 -2.430 -0.026", "Ru 1.377 -2.430 -0.026", "Ru 2.806 -0.020 -0.065", "Ru -2.806 -0.020 -0.065", "Ru 0.000 -2.284 2.283", "Ru 0.000 2.415 2.247", "Ru 2.691 1.543 -2.161", "Ru -2.691 1.543 -2.161", "Ru 0.000 -3.133 -2.173", "Ru -2.712 -2.262 2.259", "Ru 2.712 -2.262 2.259", "Ru 2.720 2.419 2.255", "Ru -2.720 2.419 2.255", "Ru 0.000 -0.013 -4.292", "Ru 0.000 0.861 4.351", "Ru 4.047 0.084 2.253", "Ru -4.047 0.084 2.253", "Ru -1.354 3.886 -2.186", "Ru 0.000 4.665 -0.099", "Ru 4.054 -0.800 -2.185", "Ru -4.054 -0.800 -2.185", "Ru -2.705 -3.136 -2.185"], "at_the_reference": ["Sb 0.000 0.000 0.000", "Ru 0.000 -1.598 -2.191", "Ru 1.383 0.797 -2.193", "Ru -1.383 0.797 -2.193", "Ru 1.379 0.795 2.202", "Ru 0.000 -1.593 2.202", "Ru -1.379 0.795 2.202", "Ru 1.367 2.394 0.009", "Ru -1.367 2.394 0.009", "Ru 2.759 -0.015 0.010", "Ru -1.391 -2.383 0.012", "Ru 1.391 -2.383 0.012", "Ru -2.759 -0.015 0.010", "Ru -2.707 -1.563 -2.129", "Ru 2.707 -1.563 -2.129", "Ru 0.000 3.127 -2.130", "Ru -2.706 -1.563 2.143", "Ru 2.706 -1.563 2.143", "Ru 0.000 3.126 2.141", "Ru 0.000 -0.003 -4.264", "Ru 0.000 -0.002 4.265", "Ru -2.707 3.123 -2.132", "Ru -1.352 -3.907 -2.135", "Ru 1.352 -3.907 -2.135", "Ru 2.707 3.124 2.146", "Ru -2.707 3.124 2.146", "Ru 1.352 -3.909 2.148", "Ru 0.000 -4.679 0.012", "Ru 4.054 2.338 0.012", "Ru -4.054 2.338 0.012"]}, "notes_on_the_results": {"doubts": ["The two farthest sites differ by 0.076 eV, or 9% of the largest energy near the fault, so the reference is that uncertain."]}, "run_times": ["r²SCAN relaxation of the perfect crystal, in the DFT code (2 atoms): 19 s on 8 vCPUs (AMD EPYC).", "r²SCAN single points of the perfect crystal, in the DFT code (10 atoms): 38 s on 8 vCPUs (AMD EPYC).", "r²SCAN relaxations and single points along a slip, in the DFT code, 2 runs (10 atoms): 110 to 1,107 s each on 16 vCPUs (AMD EPYC).", "a search of a guest's sites and forms on the learned potential PET-MAD (120 atoms): 37 s on 16 vCPUs (Intel Xeon).", "r²SCAN runs of the wide cell without a guest, in the DFT code, 2 runs (120 atoms): 115 to 1,197 s each on 16 vCPUs (AMD EPYC).", "r²SCAN relaxation and single point of a guest at one site, in the DFT code, 5 runs (120 atoms): 1,340 to 1,634 s each on 16 vCPUs (AMD EPYC).", "PBEsol search for the perfect crystal's volume, in the DFT code (2 atoms): 7 s on 8 vCPUs (AMD EPYC).", "PBEsol single points on r²SCAN's structures, in the DFT code, 3 runs (120 atoms): 517 to 556 s each on 16 vCPUs (AMD EPYC).", "RPBE search for the perfect crystal's volume, in the DFT code (2 atoms): 9 s on 8 vCPUs (AMD EPYC).", "RPBE single points on r²SCAN's structures, in the DFT code, 3 runs (120 atoms): 415 to 636 s each on 16 vCPUs (AMD EPYC)."]}